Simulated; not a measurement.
{"formula": "Fr5Sb2Br12", "space_group": "C2/m", "property": "Bader charges", "method": {"name": "r²SCAN+rVV10, with Bader's analysis of the density", "program": "our DFT code", "known_error": "In our tests on over 100 crystals, our DFT code's and VASP's mean charges of an element differed by 0.01 e in the median, and by about 0.3 e at most, in perchlorates, where our DFT code's match a calculation with all the electrons."}, "notes": ["Sites are numbered by element in the order of the structure's list, and are given only where an element's atoms differ by 0.05 e or more.", "A Bader charge is not an oxidation state: in a salt it's usually smaller, and in an alloy it also counts how the atoms share the space.", "Our own script averages the atoms' charges, and gives any maximum of the density on a bond between two like atoms of a non-metal or metalloid to those atoms.", "Electrons between the atoms, as in an electride, count as an atom's unless the density has a maximum there.", "The values leave out spin–orbit coupling.", "The remaining notes are on the crystal's structure and ground state.", "Nearly all the compounds of Fr from which the hull is built are copies of like elements' compounds, so a missing competing phase is likelier than usual.", "Without a U, r²SCAN+rVV10 can turn an insulating oxide or halide with moments into a metal.", "r²SCAN+rVV10 can give a metal moments that are too large, or that the real one lacks, and can choose the wrong order."], "caution": "The crystal's structure or ground state is in some doubt; see the notes after the results.", "values": {"mean_charges_e": {"Fr": 0.87, "Sb": 1.47, "Br": -0.61}, "charges_of_unlike_sites_e": {"Br1": -0.64, "Br2": -0.57, "Br3": -0.61, "Br4": -0.6}, "mean_basin_volumes_Å3": {"Fr": 42.9, "Sb": 19.0, "Br": 39.6}}, "structure": {"cell": {"a": 22.246, "b": 7.772, "c": 10.863, "beta": 91.24}, "sites": [["Fr", "2a", 0, 0, 0], ["Fr", "4i", 0.3277, 0, 0.9921], ["Fr", "4i", 0.332, 0, 0.5133], ["Sb", "4i", 0.1606, 0, 0.2502], ["Br", "4i", 0.1623, 0, 0.9899], ["Br", "4i", 0.1602, 0, 0.4982], ["Br", "8j", 0.0757, 0.2598, 0.2396], ["Br", "8j", 0.2492, 0.256, 0.7477]], "relaxed_in": "r²SCAN+rVV10", "starting_structure": "a guess, made by putting other elements into another crystal's structure, with its cell estimated from like compounds, by learned potentials and a fit to DFT's volumes"}, "ground_state": {"method": "r²SCAN+rVV10", "program": "our DFT code", "energy_above_hull_meV_per_atom": 81, "magnetic_order": "ferromagnetic", "kind_of_order_is_decided_in_this_method": false}, "notes_on_the_results": {"notes": ["The basins leave out 22% of the cell, where the density is under 0.001 electrons per bohr³.", "The remaining notes are on the crystal's structure and ground state.", "The magnetic order is undecided, since the lowest states are too close to rank with confidence.", "The moments vanish in a run with spin–orbit coupling, so the magnetic order that is given may exist only without it.", "By the formula's charges, its Sb has a partly filled s shell, so in the real crystal those ions may split into two valences, and have no moments. In our tests the lowest forms of BaBiO₃, SrBiO₃ and BiO₂ had two Bi sites and no moments."]}, "run_times": {"this_property": ["Our DFT code, r²SCAN+rVV10 single point with Bader charges (19 atoms, 120 k-points, spin-polarised): 85 s on 16 vCPUs (AMD EPYC)."]}}